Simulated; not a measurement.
{"material": "R-3m Ca₂AsI(10-14) on P4₂/mnm MgF₂(100)", "family": "junctions of semiconductors and insulators", "design": {"substrate": "MgF2", "film": "Ca2AsI", "fit": 1}, "method": "One abrupt interface between two stoichiometric slabs in vacuum, at 0 K, with the film strained to the substrate. Indices are on the axes of each space group's standard setting. Each crystal was relaxed beforehand in r²SCAN+rVV10 in VASP. The learned potential PET-MAD ranked its faces and endings, and with D3 chose the arrangement, and but for magnetic metals and some other magnets set the film's thinning and inner displacements and each slab's far face, which DFT holds as they are. r²SCAN+rVV10 in our DFT code (PAW, 480 eV, dipole correction) relaxed up to 6 Å on each side of the interface, and the same atoms of each slab alone, for up to three pairs of endings. The values are those of the pair with the highest work of separation less the cost of its two cuts, which is the potential's less what the bare slabs gain in DFT. Band edges are those of the unstrained bulk crystals in HSE06, plus any spin–orbit shift from r²SCAN in VASP, lined up by the atoms' potentials in each slab's middle, and followed to the interface along any field there.", "check_against_measurements": {"summary": "The valence offsets were compared with published measurements on 103 pairs, whatever face was measured, and the conduction offsets on 40, many of them derived from measured gaps. They were 0.91 and 0.93 eV off (root mean square). Half of the valence offsets were within 0.38 eV, but 19 missed by over 1 eV, and the worst by 3.9 eV. Sorted afterwards, those with a face that is said to be made neutral by a partly filled plane, or with a warning of a field, did no better than predicting no change, and those with a gap of over 6 eV were about 1.2 eV off. The work and the dipole are unchecked. About a fifth of the library was added after this comparison: most of its magnets, ordered alloys and semimetals, every crystal of over 24 atoms, and those with Pr, Nd or a noble gas.", "properties": {"valence offset": {"bar": "missed, with a mean error in a change of 0.92 eV, against a bar of 0.35 and 1.76 for predicting no change", "least_change_taken_as_resolved": "0.95 eV"}, "conduction offset": {"bar": "missed, with a mean error in a change of 0.70 eV, against a bar of 0.35 and 1.42 for predicting no change", "least_change_taken_as_resolved": "0.95 eV"}}}, "known_limit": "Our DFT code often warns that a k-mesh, which is shifted off Γ, lacks the crystal's symmetry. For 107 bulk crystals with that warning, the HSE06 gaps were within 0.1 eV of VASP's. Its effect on the slabs is untested.", "warnings": ["Nothing tests how far the two crystals would react in time, or whether this interface could be grown. Other faces, endings or oxygen contents can give very different values."], "substrate": {"formula": "MgF2", "space_group": "P4_2/mnm", "lattice_lengths_A": [4.586, 4.586, 3.027], "face": "(100)", "cells_in_the_ending": 1, "outer_planes_before_relaxing": "F, Mg at 0.9 Å, F at 1.8 Å, F at 2.3 Å", "on_the_relaxed_bare_face": "each element's outermost atom lies at a depth of 0.0 Å for F and 1.0 Å for Mg", "hse06_gap_eV": 9.63, "r2scan_rvv10_gap_without_spin_orbit_coupling_eV": 8.14, "spin_orbit_coupling_included": false, "bare_ionisation_energy_eV": 11.62, "bare_electron_affinity_eV": 1.99}, "film": {"formula": "Ca2AsI", "space_group": "R-3m", "lattice_lengths_A": [4.372, 4.372, 22.211], "face": "(10-14)", "cells_in_the_ending": 1, "outer_planes_before_relaxing": "CaAsI, Ca at 0.5 Å", "on_the_relaxed_bare_face": "each element's outermost atom lies at a depth of 0.0 Å for I, 0.0 Å for Ca and 0.0 Å for As", "note": "The lattice lengths are the unstrained crystal's, and the bare levels the strained film's.", "hse06_gap_eV": 2.1, "r2scan_rvv10_gap_without_spin_orbit_coupling_eV": 1.8, "spin_orbit_coupling_included": true, "bare_ionisation_energy_eV": 4.35, "bare_electron_affinity_eV": 2.24}, "fit": "1 cell of Ca₂AsI(10-14) on 3 of MgF₂(100), with [1-210] along [010], in 41.6 Å² and 96 atoms; the film is strained by +4.9% and +1.3% in the plane and −1.2% along its normal", "values": {"valence_offset_eV": 6.29, "conduction_offset_eV": -1.24, "work_of_separation_J_per_m2": 0.86, "shortest_distance_across_A": 2.28, "interface_dipole_eV": -0.98, "alignment": "straddling (type I), with the lower conduction edge in Ca₂AsI and the higher valence edge in Ca₂AsI"}, "standard_errors": {}, "definitions": {"valence_offset_eV": "The film's valence edge less the substrate's.", "conduction_offset_eV": "The film's conduction edge less the substrate's.", "work_of_separation_J_per_m2": "The energy to part the interface into two relaxed slabs, with the film still strained.", "shortest_distance_across_A": "The shortest distance between an atom of the substrate and one of the film.", "interface_dipole_eV": "How far joining raises the film's levels against the substrate's, from where a common vacuum level puts them."}, "search": ["the learned potential PET-MAD, with D3's dispersion, relaxed 32 placings, and has a work of separation of 0.91 J/m² for this one", "MgF₂ ends, before relaxing and in one cell of its face, in F, Mg at 0.9 Å, F at 1.8 Å, F at 2.3 Å", "Ca₂AsI ends, before relaxing and in one cell of its face, in CaAsI, Ca at 0.5 Å"], "other_endings": [], "bonding": "shortest distance across 2.28 Å (Ca–F, the film's atom first); contacts within 1.17 times their covalent radii and 0.7 Å of both atoms' shortest: Ca–F 7.2 per nm² at 2.28–2.43 Å, As–Mg 2.4 per nm² at 2.84 Å, I–Mg 2.4 per nm² at 3.16 Å", "structure": {"cell_A": [[0.0, 4.586, 0.0], [-9.08, 0.0, 0.0], [0.0, 0.0, 50.4]], "symbols": "F Mg F F Mg F F Mg F F Mg F F Mg F F Mg F F Mg F F Mg F F Mg F F Mg F F Mg F F Mg F F Mg F F Mg F F Mg F F Mg F F Mg F F Mg F F Mg F F Mg F F Mg F F Mg F F Mg F F Mg F Ca As I Ca Ca As I Ca Ca As I Ca Ca As I Ca Ca As I Ca Ca As I Ca", "substrate_atoms": 72, "positions_from_the_learned_potential_A": [[-6.05, 1.64, 7.45], [-4.54, 2.24, 8.43], [-6.05, 3.31, 9.28], [-4.54, 0.95, 9.89], [-6.05, 0.0, 10.77], [-4.54, 3.66, 11.66], [-6.05, 1.37, 12.18], [-4.54, 2.29, 13.08], [-6.05, 3.2, 13.98], [-4.54, 0.9, 14.47], [-6.05, 0.0, 15.37], [-4.54, 3.68, 16.28], [-6.05, 1.39, 16.76], [-4.54, 2.29, 17.67], [-6.05, 3.2, 18.57], [-4.54, 0.9, 19.05], [-6.05, 0.0, 19.96], [-4.52, 3.65, 20.84], [-6.06, 1.3, 21.44], [-4.51, 2.28, 22.2], [-6.01, 3.26, 22.98], [-4.51, 1.06, 23.8], [-6.07, 0.01, 24.3], [-4.75, 3.78, 25.47], [-3.03, 1.64, 7.45], [-1.51, 2.24, 8.43], [-3.03, 3.31, 9.28], [-1.51, 0.95, 9.89], [-3.03, 0.0, 10.77], [-1.51, 3.66, 11.66], [-3.03, 1.37, 12.18], [-1.51, 2.29, 13.08], [-3.03, 3.2, 13.98], [-1.51, 0.9, 14.47], [-3.03, 0.0, 15.37], [-1.51, 3.68, 16.28], [-3.03, 1.39, 16.76], [-1.51, 2.29, 17.67], [-3.03, 3.2, 18.57], [-1.51, 0.9, 19.05], [-3.03, 0.0, 19.96], [-1.52, 3.66, 20.89], [-2.99, 1.33, 21.44], [-1.5, 2.31, 22.34], [-3.06, 3.26, 23.17], [-1.53, 1.03, 23.93], [-3.07, 4.53, 24.64], [-1.57, 3.69, 25.57], [-0.0, 1.64, 7.45], [-7.57, 2.24, 8.43], [-0.0, 3.31, 9.28], [-7.57, 0.95, 9.89], [-0.0, 0.0, 10.77], [-7.57, 3.66, 11.66], [-9.08, 1.37, 12.18], [-7.57, 2.29, 13.08], [0.0, 3.2, 13.98], [-7.57, 0.9, 14.47], [0.0, 0.0, 15.37], [-7.57, 3.68, 16.28], [0.0, 1.39, 16.76], [-7.57, 2.29, 17.67], [0.0, 3.2, 18.57], [-7.57, 0.9, 19.05], [0.0, 0.0, 19.96], [-7.58, 3.66, 20.85], [-0.02, 1.36, 21.44], [-7.61, 2.33, 22.26], [-0.02, 3.31, 23.21], [-7.59, 1.05, 23.76], [-9.02, 0.04, 24.79], [-7.38, 3.51, 25.2], [-2.56, 1.01, 42.92], [-0.78, 3.31, 42.92], [-5.23, 3.3, 42.95], [-7.97, 1.01, 42.68], [-0.49, 3.3, 40.02], [-7.68, 1.01, 39.82], [-3.14, 1.01, 39.77], [-5.79, 3.3, 39.65], [-7.43, 1.01, 36.95], [-5.53, 3.3, 36.75], [-0.99, 3.3, 36.75], [-3.64, 1.0, 36.54], [-5.27, 3.31, 33.86], [-3.37, 1.01, 33.66], [-7.91, 1.01, 33.66], [-1.48, 3.3, 33.45], [-3.1, 1.0, 30.77], [-1.22, 3.29, 30.62], [-5.8, 3.33, 30.54], [-8.41, 0.98, 30.31], [-1.01, 3.24, 27.72], [-8.2, 0.96, 27.4], [-3.6, 1.26, 27.58], [-6.36, 3.22, 27.2]], "relaxed_positions_A": [[-6.05, 1.64, 7.45], [-4.54, 2.24, 8.43], [-6.05, 3.31, 9.28], [-4.54, 0.95, 9.89], [-6.05, 0.0, 10.77], [-4.54, 3.66, 11.66], [-6.05, 1.37, 12.18], [-4.54, 2.29, 13.08], [-6.05, 3.2, 13.98], [-4.54, 0.9, 14.47], [-6.05, 0.0, 15.37], [-4.54, 3.68, 16.28], [-6.05, 1.39, 16.76], [-4.54, 2.29, 17.67], [-6.05, 3.2, 18.57], [-4.54, 0.9, 19.05], [-6.05, 0.0, 19.96], [-4.52, 3.64, 20.81], [-6.06, 1.33, 21.41], [-4.51, 2.29, 22.22], [-6.01, 3.29, 22.96], [-4.52, 1.04, 23.77], [-6.08, 0.01, 24.33], [-4.75, 3.73, 25.44], [-3.03, 1.64, 7.45], [-1.51, 2.24, 8.43], [-3.03, 3.31, 9.28], [-1.51, 0.95, 9.89], [-3.03, 0.0, 10.77], [-1.51, 3.66, 11.66], [-3.03, 1.37, 12.18], [-1.51, 2.29, 13.08], [-3.03, 3.2, 13.98], [-1.51, 0.9, 14.47], [-3.03, 0.0, 15.37], [-1.51, 3.68, 16.28], [-3.03, 1.39, 16.76], [-1.51, 2.29, 17.67], [-3.03, 3.2, 18.57], [-1.51, 0.9, 19.05], [-3.03, 0.0, 19.96], [-1.52, 3.65, 20.87], [-3.0, 1.35, 21.41], [-1.51, 2.3, 22.36], [-3.06, 3.27, 23.17], [-1.54, 1.01, 23.9], [-3.07, 4.52, 24.67], [-1.55, 3.66, 25.54], [-0.0, 1.64, 7.45], [-7.57, 2.24, 8.43], [-0.0, 3.31, 9.28], [-7.57, 0.95, 9.89], [-0.0, 0.0, 10.77], [-7.57, 3.66, 11.66], [-9.08, 1.37, 12.18], [-7.57, 2.29, 13.08], [0.0, 3.2, 13.98], [-7.57, 0.9, 14.47], [0.0, 0.0, 15.37], [-7.57, 3.68, 16.28], [0.0, 1.39, 16.76], [-7.57, 2.29, 17.67], [0.0, 3.2, 18.57], [-7.57, 0.9, 19.05], [0.0, 0.0, 19.96], [-7.58, 3.65, 20.83], [-0.02, 1.37, 21.41], [-7.61, 2.34, 22.27], [-0.03, 3.31, 23.18], [-7.6, 1.02, 23.71], [-9.02, 0.01, 24.8], [-7.38, 3.47, 25.16], [-2.56, 0.99, 42.88], [-0.78, 3.28, 42.88], [-5.23, 3.28, 42.92], [-7.97, 0.99, 42.65], [-0.49, 3.28, 39.98], [-7.68, 0.99, 39.79], [-3.15, 0.99, 39.74], [-5.79, 3.28, 39.62], [-7.43, 0.99, 36.92], [-5.54, 3.28, 36.71], [-1.0, 3.28, 36.71], [-3.64, 0.98, 36.51], [-5.27, 3.28, 33.83], [-3.38, 0.99, 33.62], [-7.92, 0.99, 33.62], [-1.48, 3.28, 33.42], [-3.08, 0.98, 30.76], [-1.19, 3.27, 30.57], [-5.78, 3.3, 30.49], [-8.4, 0.96, 30.3], [-1.0, 3.22, 27.71], [-8.19, 0.94, 27.35], [-3.57, 1.24, 27.51], [-6.36, 3.19, 27.19]], "largest_force_eV_per_A": 0.072}, "notes_on_the_results": {"warnings": ["In the slab of Ca₂AsI, the elements' potentials have shifted from the bulk's by amounts that differ by 0.27 eV, and their mean places its edges."]}, "run_times": ["structure search with the learned potential PET-MAD and D3 (96 atoms): 162 s on 16 vCPUs (AMD EPYC).", "r²SCAN+rVV10 potentials and edges of a bulk crystal in our DFT code, 2 runs (4 to 6 atoms): 3 to 8 s each on 16 vCPUs (AMD EPYC).", "HSE06 band edges of a bulk crystal in our DFT code, 2 runs (4 to 6 atoms): 5 to 9 s each on 16 vCPUs (AMD EPYC, Intel Xeon).", "r²SCAN+rVV10 relaxation of a slab in our DFT code, 3 runs (24 to 96 atoms): 36 to 256 s each on 16 vCPUs (Intel Xeon).", "r²SCAN+rVV10 single point of a slab in our DFT code, 3 runs (24 to 96 atoms): 29 to 178 s each on 16 vCPUs (AMD EPYC, Intel Xeon)."]}